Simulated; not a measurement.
{"formula": "Sc3CoGa5", "space_group": "P-62m", "property": "plasma frequency and Fermi velocity", "method": {"name": "r²SCAN", "program": "The DFT code and BoltzTraP2 26.3.1", "known_error": "In our tests on 28 metals, its plasma frequencies missed the measured ones by 13% in the median and were mostly too high, most of all in the magnets Fe and FeSn, at 1.7 and 2.6 times the measured."}, "notes": ["BoltzTraP2 interpolated the bands from 288 irreducible k-points. The sums over the Fermi surface are at 300 K, without spin–orbit coupling. The plasma frequency is Drude's, unscreened. All electrons are taken to have one mean free path λ, which isn't calculated. Correlations that make electrons heavier are left out."], "caution": "The crystal's structure or ground state is in some doubt; see the notes after the results.", "values": {"plasma_frequency_eV": 3.14, "rms_fermi_velocity_1e5_m_per_s": 4.39, "resistivity_times_mean_free_path_1e-16_ohm_m2": 22.8, "lowest_plasma_frequency_eV": 3.13, "highest_plasma_frequency_eV": 3.15, "resistivity_times_mean_free_path_along_best_axis_1e-16_ohm_m2": 21.8, "resistivity_times_mean_free_path_along_worst_axis_1e-16_ohm_m2": 23.3}, "structure": {"cell": {"a": 6.574, "c": 4.014}, "sites": [["Sc", "3f", 0.403, 0, 0], ["Co", "1a", 0, 0, 0], ["Ga", "2d", "1/3", "2/3", 0.5], ["Ga", "3g", 0.7636, 0, 0.5]], "relaxed_in": "r²SCAN", "starting_structure": "a guess, made by putting other elements into another crystal's structure, and relaxing or resizing it with learned potentials"}, "ground_state": {"method": "r²SCAN", "program": "dft", "energy_above_hull_meV_per_atom": 0, "magnetic_order": "none"}, "notes_on_the_results": {"notes": ["The plasma frequency is 3.13 eV in the ab plane and 3.15 along c, with a root mean square of 3.14. On their own k-mesh, these sums have 0.33 states per eV and atom at the Fermi level.", "The resistivity times λ is 23.3 × 10⁻¹⁶ Ω m² in the ab plane and 21.8 along c, with a harmonic mean of 22.8.", "The remaining notes are on the crystal's structure and ground state.", "Learned potentials relaxed some other structures of this formula and put them higher, and DFT didn't calculate them, so one may still be lower."]}, "run_times": {"this_property": ["r²SCAN single point with band energies, 2 runs (9 atoms, 360 k-points): 20 s (bands at 56 k-points) and 30 s (bands at 126 k-points) on 4 vCPUs.", "r²SCAN single point with band energies, 3 runs (9 atoms, 360 k-points): from 15 s (bands at 288 k-points) to 20 s (bands at 320 k-points) on 16 vCPUs (AMD EPYC), summing to 54 s.", "BoltzTraP2, band interpolation and Boltzmann transport, 3 runs (9 atoms): from 3 s (6 bands, 56 irreducible k-points) to 5 s (7 bands, 288 irreducible k-points) on 4 vCPUs (AMD EPYC), summing to 13 s.", "Together these used 19 vCPU-minutes."]}}